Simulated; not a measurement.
{"material": "P6₃/mmc Ti₃Al(0001) on Fm-3m BaTe(100)", "family": "metals on semiconductors and insulators", "design": {"substrate": "BaTe", "film": "Ti3Al", "fit": 1}, "method": "One abrupt interface between two stoichiometric slabs in vacuum, at 0 K, with the film strained to the substrate. Indices are on the axes of each space group's standard setting. Each crystal was relaxed beforehand in r²SCAN+rVV10 in VASP. The learned potential PET-MAD ranked its faces and endings, and with D3 chose the arrangement, and but for magnetic metals and some other magnets set the film's thinning and inner displacements and each slab's far face, which DFT holds as they are. r²SCAN+rVV10 in our DFT code (PAW, 480 eV, dipole correction) relaxed up to 6 Å on each side of the interface, and the same atoms of each slab alone, for up to three pairs of endings. The values are those of the pair with the highest work of separation less the cost of its two cuts, which is the potential's less what the bare slabs gain in DFT. Band edges are those of the unstrained bulk crystals in HSE06, plus any spin–orbit shift from r²SCAN in VASP, lined up by the atoms' potentials in each slab's middle, and followed to the interface along any field there.", "check_against_measurements": {"summary": "The barriers were compared with published measurements on 249 pairs, whatever face was measured and with a pair's two barriers related by its measured gap, and were 0.45 eV off for electrons and 0.53 for holes (root mean square), with the largest misses on wide gaps. Their differences between two substrates under one metal beat predicting none, though for electrons only narrowly without the gaps of over 5 eV, but those between two metals on one substrate didn't: they were 0.44 eV off against 0.38, though 70% of those measured at 0.2 eV or more had the right sign. The works were compared with those of 62 pairs, mostly from liquid drops on ceramics or glass and then raised by 28% (the median by which the solid metals' calculated surface energies exceed their liquids' measured surface tensions), and were 0.76 J/m² too high on average, most of all on nitrides, SiC and diamond, and their differences were worse than predicting none (1.04 against 0.54 J/m²). The dipole is unchecked. Where two metals' barriers were calculated to differ by 0.65 eV or more, the measured difference was typically a third of that, so a ranking of metals is the calculation's, and may not hold in real contacts. The 25 electron barriers that were calculated at 0.6 eV or less, with 1.5 eV or more for holes, were 0.5 eV too low on average. About a fifth of the library was added after this comparison: most of its magnets, ordered alloys and semimetals, every crystal of over 24 atoms, and those with Pr, Nd or a noble gas. Eleven electron barriers with those metals, seven of them Cr's, were then 0.77 eV off, or 0.43 without Cr on BN, which was 2.2 eV too low. Three more were stopped unfinished.", "properties": {"electron barrier": {"bar": "missed, with an error in a change of substrate of 0.63 eV, against a bar of 0.40 and 1.31 for predicting no change", "least_change_taken_as_resolved": "0.65 eV"}, "hole barrier": {"bar": "missed, with an error in a change of substrate of 0.80 eV, against a bar of 0.40 and 1.71 for predicting no change", "least_change_taken_as_resolved": "0.8 eV"}}, "failed": {"a barrier's change between two metals on one substrate": "an error of 0.44 eV, against a bar of 0.40 and 0.38 for predicting no change", "work of separation": "an error in a change of 1.04 J/m², against a bar of 0.45 and 0.54 for predicting no change"}}, "known_limit": "Against measurements of liquid metals on crystals with a gap, this method's works of separation did worse than predicting no change. They are those of ideal, clean faces, and can be many times the measured ones, above all on diamond, SiC and nitrides. Our DFT code often warns that a k-mesh, which is shifted off Γ, lacks the crystal's symmetry. For 107 bulk crystals with that warning, the HSE06 gaps were within 0.1 eV of VASP's. Its effect on the slabs is untested.", "warnings": ["Nothing tests how far the two crystals would react in time, or whether this interface could be grown. Other faces, endings or oxygen contents can give very different values."], "caution": "Some of these results are doubtful; see the notes after them.", "substrate": {"formula": "BaTe", "space_group": "Fm-3m", "lattice_lengths_A": [7.02, 7.02, 7.02], "face": "(100)", "cells_in_the_ending": 1, "outer_planes_before_relaxing": "BaTe, BaTe at 3.5 Å", "on_the_relaxed_bare_face": "each element's outermost atom lies at a depth of 0.0 Å for Te and 0.1 Å for Ba", "hse06_gap_eV": 2.04, "r2scan_rvv10_gap_without_spin_orbit_coupling_eV": 1.92, "spin_orbit_coupling_included": true, "bare_ionisation_energy_eV": 4.57, "bare_electron_affinity_eV": 2.53}, "film": {"formula": "Ti3Al", "space_group": "P6_3/mmc", "lattice_lengths_A": [5.74, 5.74, 4.624], "face": "(0001)", "cells_in_the_ending": 1, "outer_planes_before_relaxing": "Ti₃Al, Ti₃Al at 2.3 Å", "on_the_relaxed_bare_face": "each element's outermost atom lies at a depth of 0.0 Å for Al and 0.1 Å for Ti", "note": "The lattice lengths are the unstrained crystal's, and the bare levels the strained film's.", "bare_work_function_eV": 4.3}, "fit": "5 cells of Ti₃Al(0001) on 6 of BaTe(100), with [1-100] along [011], in 147.9 Å² and 172 atoms; the film is strained by +3.8% and −0.1% in the plane and −0.9% along its normal", "values": {"electron_barrier_eV": 0.04, "hole_barrier_eV": 2.0, "work_of_separation_J_per_m2": 1.21, "shortest_distance_across_A": 2.76, "interface_dipole_eV": 1.72}, "standard_errors": {"electron_barrier_eV": 0.2, "hole_barrier_eV": 0.2, "interface_dipole_eV": 0.2}, "definitions": {"electron_barrier_eV": "The substrate's conduction edge less the Fermi level.", "hole_barrier_eV": "The Fermi level less the substrate's valence edge.", "work_of_separation_J_per_m2": "The energy to part the interface into two relaxed slabs, with the film still strained.", "shortest_distance_across_A": "The shortest distance between an atom of the substrate and one of the film.", "interface_dipole_eV": "How far joining raises the film's levels against the substrate's, from where a common vacuum level puts them.", "standard_errors": "Rough allowances for tied endings, a field in a slab, charge in r²SCAN's bands or a semimetal's gap on the k-mesh. They aren't statistical, and leave out the method's own error."}, "search": ["the learned potential PET-MAD, with D3's dispersion, relaxed 32 placings, and has a work of separation of 1.31 J/m² for this one", "BaTe ends, before relaxing and in one cell of its face, in BaTe, BaTe at 3.5 Å", "Ti₃Al ends, before relaxing and in one cell of its face, in Ti₃Al, Ti₃Al at 2.3 Å"], "other_endings": [], "bonding": "shortest distance across 2.76 Å (Ti–Te, the film's atom first); contacts within 1.17 times their covalent radii and 0.7 Å of both atoms' shortest: Ti–Te 12.2 per nm² at 2.76–3.36 Å, Ti–Ba 2.7 per nm² at 3.08–3.73 Å, Al–Ba 2.7 per nm² at 3.18–3.35 Å", "structure": {"cell_A": [[-9.928, 0.0, 0.0], [-4.964, -14.893, 0.0], [0.0, 0.0, 43.2]], "symbols": "Ba Te Ba Te Ba Te Ba Te Ba Te Ba Te Ba Te Ba Te Ba Te Ba Te Ba Te Ba Te Ba Te Ba Te Ba Te Ba Te Ba Te Ba Te Ba Te Ba Te Ba Te Ba Te Ba Te Ba Te Ba Te Ba Te Ba Te Ba Te Ba Te Ba Te Ba Te Ba Te Ba Te Ba Te Ba Te Ba Te Ti Ti Ti Al Ti Ti Ti Al Ti Ti Ti Al Ti Ti Ti Al Ti Ti Ti Al Ti Ti Ti Al Ti Ti Ti Al Ti Ti Ti Al Ti Ti Ti Al Ti Ti Ti Al Ti Ti Ti Al Ti Ti Ti Al Ti Ti Ti Al Ti Ti Ti Al Ti Ti Ti Al Ti Ti Ti Al Ti Ti Ti Al Ti Ti Ti Al Ti Ti Ti Al Ti Ti Ti Al Ti Ti Ti Al Ti Ti Ti Al Ti Ti Ti Al Ti Ti Ti Al Ti Ti Ti Al", "substrate_atoms": 72, "positions_from_the_learned_potential_A": [[-7.44, -7.44, 6.88], [-9.92, -9.92, 6.8], [-9.92, -9.92, 10.28], [-7.44, -7.44, 10.3], [-7.45, -7.45, 13.8], [-9.93, -9.93, 13.8], [-9.93, -9.93, 17.31], [-7.45, -7.45, 17.31], [-7.51, -7.42, 20.75], [-9.93, -9.94, 20.78], [-9.94, -9.75, 24.16], [-7.92, -7.0, 24.67], [-7.44, -2.48, 6.88], [-9.92, -4.96, 6.8], [-9.92, -4.96, 10.28], [-7.44, -2.48, 10.3], [-7.45, -2.48, 13.8], [-9.93, -4.96, 13.8], [-9.93, -4.96, 17.31], [-7.45, -2.48, 17.31], [-7.4, -2.49, 20.77], [-9.94, -4.91, 20.72], [-9.97, -4.43, 24.02], [-7.05, -2.84, 24.65], [-12.4, -7.44, 6.88], [-4.96, -9.92, 6.8], [-4.96, -9.92, 10.28], [-12.41, -7.44, 10.3], [-12.41, -7.45, 13.8], [-4.96, -9.93, 13.8], [-4.96, -9.93, 17.31], [-2.48, -7.45, 17.31], [-12.37, -7.42, 20.77], [-4.97, -9.88, 20.99], [-4.94, -9.87, 24.46], [-12.01, -7.06, 24.63], [-2.48, -2.48, 6.88], [-4.96, -4.96, 6.8], [-4.96, -4.96, 10.28], [-2.48, -2.48, 10.3], [-2.48, -2.48, 13.8], [-4.96, -4.96, 13.8], [-4.96, -4.96, 17.31], [-2.48, -2.48, 17.31], [-2.54, -2.49, 20.75], [-4.97, -5.0, 20.72], [-5.01, -5.47, 24.02], [-2.96, -2.9, 24.68], [-7.44, -12.41, 6.88], [-9.92, -14.89, 6.8], [-9.92, -14.89, 10.28], [-7.44, -12.4, 10.3], [-7.45, -12.41, 13.8], [-9.93, -14.89, 13.8], [-4.96, -0.0, 17.31], [-7.45, -12.41, 17.31], [-7.44, -12.4, 20.84], [-9.93, -14.87, 20.78], [-4.97, -0.16, 24.17], [-7.74, -12.4, 24.74], [-12.4, -12.41, 6.88], [-14.89, -14.89, 6.8], [-14.89, -14.89, 10.28], [-12.41, -12.4, 10.3], [-12.41, -12.41, 13.8], [-4.96, -14.89, 13.8], [0.0, 0.0, 17.31], [-12.41, -12.41, 17.31], [-12.43, -12.4, 20.84], [-9.93, -0.04, 20.99], [-9.9, -0.05, 24.47], [-12.12, -12.39, 24.76], [-7.48, -11.01, 36.3], [-9.83, -12.39, 36.29], [-7.48, -13.76, 36.3], [-9.89, -9.41, 36.4], [-10.66, -10.85, 34.1], [-8.18, -9.41, 34.11], [-10.66, -7.96, 34.1], [-8.23, -12.38, 34.04], [-7.43, -10.94, 31.78], [-9.9, -12.39, 31.78], [-7.44, -13.82, 31.78], [-9.87, -9.41, 31.78], [-10.65, -10.9, 29.5], [-8.15, -9.4, 29.51], [-10.64, -7.94, 29.46], [-8.26, -12.39, 29.48], [-7.45, -10.94, 27.24], [-9.92, -12.39, 27.11], [-7.45, -13.84, 27.24], [-9.89, -9.46, 27.37], [-12.44, -13.99, 36.3], [-9.83, -0.47, 36.29], [-7.48, -1.85, 36.3], [-4.93, -12.39, 36.4], [-5.7, -13.83, 34.1], [-13.14, -12.39, 34.11], [-5.7, -10.94, 34.1], [-8.23, -0.47, 34.04], [-12.39, -13.92, 31.78], [-9.9, -0.48, 31.78], [-7.44, -1.91, 31.78], [-4.91, -12.39, 31.78], [-5.73, -13.8, 29.55], [-13.18, -12.38, 29.47], [-5.73, -10.97, 29.55], [-8.18, -0.47, 29.56], [-12.44, -13.92, 27.28], [-9.93, -0.41, 27.56], [-7.5, -1.83, 27.23], [-4.95, -12.39, 27.26], [-7.48, -5.06, 36.3], [-9.83, -6.43, 36.29], [-7.48, -7.81, 36.3], [-9.89, -3.45, 36.4], [-10.66, -4.9, 34.1], [-8.18, -3.45, 34.11], [-0.73, -2.01, 34.1], [-8.23, -6.43, 34.04], [-7.43, -4.98, 31.78], [-9.9, -6.43, 31.78], [-7.44, -7.86, 31.78], [-9.87, -3.45, 31.78], [-10.69, -4.93, 29.42], [-8.18, -3.47, 29.42], [-0.73, -2.05, 29.53], [-8.24, -6.41, 29.42], [-7.47, -4.99, 27.07], [-9.93, -6.49, 27.09], [-7.42, -7.96, 27.22], [-9.91, -3.42, 27.25], [-2.51, -2.08, 36.3], [-4.87, -3.45, 36.29], [-2.51, -4.83, 36.3], [-4.93, -0.47, 36.4], [-5.7, -1.92, 34.1], [-3.21, -0.47, 34.11], [-10.66, -13.92, 34.1], [-3.26, -3.45, 34.04], [-2.46, -2.0, 31.78], [-4.93, -3.45, 31.78], [-2.48, -4.89, 31.78], [-4.91, -0.47, 31.78], [-5.68, -1.94, 29.47], [-3.18, -0.48, 29.52], [-10.65, -13.88, 29.49], [-3.28, -3.48, 29.42], [-2.46, -1.93, 27.22], [-4.96, -3.39, 27.09], [-2.51, -4.91, 27.07], [-4.92, -0.43, 27.37], [-12.44, -8.04, 36.3], [-4.87, -9.41, 36.29], [-12.44, -10.78, 36.3], [-4.93, -6.43, 36.4], [-5.7, -7.88, 34.1], [-3.21, -6.43, 34.11], [-5.7, -4.99, 34.1], [-3.26, -9.41, 34.04], [-12.39, -7.96, 31.78], [-4.93, -9.41, 31.78], [-12.41, -10.84, 31.78], [-4.91, -6.43, 31.78], [-5.7, -7.83, 29.54], [-3.22, -6.41, 29.42], [-5.72, -4.96, 29.42], [-3.21, -9.41, 29.56], [-12.47, -8.06, 27.22], [-4.97, -9.47, 27.55], [-12.45, -10.86, 27.28], [-4.95, -6.47, 27.25]], "relaxed_positions_A": [[-7.44, -7.44, 6.88], [-9.92, -9.92, 6.8], [-9.92, -9.92, 10.28], [-7.44, -7.44, 10.3], [-7.45, -7.45, 13.8], [-9.93, -9.93, 13.8], [-9.93, -9.93, 17.31], [-7.45, -7.45, 17.31], [-7.51, -7.43, 20.8], [-9.93, -9.94, 20.77], [-9.94, -9.75, 24.18], [-8.01, -6.93, 24.7], [-7.44, -2.48, 6.88], [-9.92, -4.96, 6.8], [-9.92, -4.96, 10.28], [-7.44, -2.48, 10.3], [-7.45, -2.48, 13.8], [-9.93, -4.96, 13.8], [-9.93, -4.96, 17.31], [-7.45, -2.48, 17.31], [-7.39, -2.49, 20.82], [-9.93, -4.92, 20.7], [-10.0, -4.33, 24.02], [-7.04, -2.85, 24.6], [-12.4, -7.44, 6.88], [-4.96, -9.92, 6.8], [-4.96, -9.92, 10.28], [-12.41, -7.44, 10.3], [-12.41, -7.45, 13.8], [-4.96, -9.93, 13.8], [-4.96, -9.93, 17.31], [-2.48, -7.45, 17.31], [-12.36, -7.43, 20.82], [-4.97, -9.87, 20.92], [-4.9, -9.85, 24.46], [-12.01, -7.05, 24.59], [-2.48, -2.48, 6.88], [-4.96, -4.96, 6.8], [-4.96, -4.96, 10.28], [-2.48, -2.48, 10.3], [-2.48, -2.48, 13.8], [-4.96, -4.96, 13.8], [-4.96, -4.96, 17.31], [-2.48, -2.48, 17.31], [-2.55, -2.49, 20.8], [-4.97, -5.0, 20.7], [-5.04, -5.57, 24.02], [-3.04, -2.97, 24.7], [-7.44, -12.41, 6.88], [-9.92, -14.89, 6.8], [-9.92, -14.89, 10.28], [-7.44, -12.4, 10.3], [-7.45, -12.41, 13.8], [-9.93, -14.89, 13.8], [-4.96, 0.0, 17.31], [-7.45, -12.41, 17.31], [-7.43, -12.41, 20.91], [-9.93, -14.87, 20.77], [-4.98, -0.15, 24.18], [-7.68, -12.4, 24.68], [-12.4, -12.41, 6.88], [-14.89, -14.89, 6.8], [-14.89, -14.89, 10.28], [-12.41, -12.4, 10.3], [-12.41, -12.41, 13.8], [-4.96, -14.89, 13.8], [0.0, 0.0, 17.31], [-12.41, -12.41, 17.31], [-12.43, -12.41, 20.9], [-9.93, -0.05, 20.92], [-9.86, -0.05, 24.46], [-12.2, -12.4, 24.69], [-7.46, -11.02, 36.28], [-9.82, -12.4, 36.26], [-7.46, -13.77, 36.28], [-9.88, -9.42, 36.38], [-10.65, -10.86, 34.08], [-8.16, -9.42, 34.09], [-10.65, -7.97, 34.07], [-8.21, -12.39, 34.02], [-7.41, -10.95, 31.76], [-9.88, -12.4, 31.76], [-7.43, -13.83, 31.76], [-9.86, -9.42, 31.76], [-10.64, -10.92, 29.48], [-8.12, -9.41, 29.48], [-10.65, -7.96, 29.44], [-8.24, -12.39, 29.46], [-7.44, -10.95, 27.19], [-9.86, -12.39, 27.11], [-7.44, -13.84, 27.19], [-9.87, -9.47, 27.35], [-12.43, -14.0, 36.28], [-9.82, -0.48, 36.26], [-7.46, -1.86, 36.28], [-4.91, -12.4, 36.38], [-5.69, -13.84, 34.08], [-13.13, -12.4, 34.09], [-5.68, -10.95, 34.07], [-8.21, -0.48, 34.02], [-12.38, -13.93, 31.76], [-9.88, -0.48, 31.76], [-7.43, -1.92, 31.76], [-4.9, -12.4, 31.76], [-5.73, -13.8, 29.53], [-13.18, -12.39, 29.45], [-5.73, -10.99, 29.53], [-8.17, -0.49, 29.53], [-12.45, -13.94, 27.27], [-9.94, -0.44, 27.51], [-7.51, -1.82, 27.19], [-4.93, -12.4, 27.28], [-7.46, -5.07, 36.28], [-9.82, -6.44, 36.26], [-7.46, -7.81, 36.28], [-9.88, -3.46, 36.38], [-10.65, -4.91, 34.08], [-8.16, -3.46, 34.09], [-0.72, -2.02, 34.07], [-8.21, -6.44, 34.02], [-7.41, -4.99, 31.76], [-9.88, -6.44, 31.76], [-7.43, -7.87, 31.76], [-9.86, -3.46, 31.76], [-10.67, -4.94, 29.41], [-8.17, -3.46, 29.39], [-0.75, -2.08, 29.5], [-8.23, -6.43, 29.41], [-7.5, -5.01, 27.05], [-9.91, -6.45, 27.09], [-7.41, -7.97, 27.18], [-9.9, -3.44, 27.25], [-2.5, -2.09, 36.28], [-4.85, -3.46, 36.26], [-2.5, -4.84, 36.28], [-4.91, -0.48, 36.38], [-5.69, -1.93, 34.08], [-3.2, -0.48, 34.09], [-10.65, -13.93, 34.07], [-3.25, -3.46, 34.02], [-2.45, -2.01, 31.76], [-4.92, -3.46, 31.76], [-2.46, -4.9, 31.76], [-4.9, -0.48, 31.76], [-5.68, -1.94, 29.44], [-3.15, -0.48, 29.48], [-10.64, -13.87, 29.48], [-3.26, -3.47, 29.41], [-2.45, -1.92, 27.18], [-4.94, -3.45, 27.09], [-2.53, -4.89, 27.05], [-4.91, -0.43, 27.35], [-12.43, -8.04, 36.28], [-4.85, -9.42, 36.26], [-12.43, -10.79, 36.28], [-4.91, -6.44, 36.38], [-5.69, -7.88, 34.08], [-3.2, -6.44, 34.09], [-5.68, -4.99, 34.07], [-3.25, -9.42, 34.02], [-12.38, -7.97, 31.76], [-4.92, -9.42, 31.76], [-12.39, -10.85, 31.76], [-4.9, -6.44, 31.76], [-5.72, -7.82, 29.5], [-3.2, -6.43, 29.39], [-5.71, -4.96, 29.41], [-3.2, -9.41, 29.53], [-12.47, -8.07, 27.19], [-4.98, -9.46, 27.51], [-12.45, -10.85, 27.27], [-4.93, -6.46, 27.25]], "largest_force_eV_per_A": 0.022}, "notes_on_the_results": {"warnings": ["The Fermi level has reached r²SCAN's own conduction band, whose carriers hold it back, so the barriers are less sure. The edges are read just behind the relaxed atoms."]}, "run_times": ["structure search with the learned potential PET-MAD and D3 (172 atoms): 197 s on 16 vCPUs (AMD EPYC).", "r²SCAN+rVV10 potentials and edges of a bulk crystal in our DFT code (2 atoms): 9 s on 16 vCPUs (AMD EPYC).", "HSE06 band edges of a bulk crystal in our DFT code (2 atoms): 9 s on 16 vCPUs (AMD EPYC).", "r²SCAN+rVV10 relaxation of a slab in our DFT code, 3 runs (72 to 172 atoms): 35 to 1,353 s each on 16 vCPUs (AMD EPYC).", "r²SCAN+rVV10 single point of a slab in our DFT code, 3 runs (72 to 172 atoms): 66 to 458 s each on 16 vCPUs (AMD EPYC)."]}